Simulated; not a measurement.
{"reaction": "Ti(N(CH3)2)4 + OH → Ti(CH3NCH2)(N(CH3)2)3 + H2O", "what": "Abstraction in the gas: OH takes H from C.", "about": "One reaction of two uncharged molecules in the gas. The first is a precursor for atomic layer or chemical vapour deposition, a fragment of one or the product of its earlier exchanges, and the other a co-reactant, etchant, by-product or radical that it may meet. Such reactions run where doses overlap, and are only analogues of those on a surface. The reaction was listed by rule, so the same pair may react faster in another way, and its molecules may never have been made. Each is taken as a monomer, though some, such as BH3 and many of Al's, dimerise. Formulas show which atoms are joined, and no multiple bonds.", "method": {"program": "PySCF 2.15.1, in Gaussian basis sets with density fitting. Elements beyond Kr have scalar-relativistic core potentials, and lighter ones no relativity.", "search": "The learned potential OrbMol-v2 searched each molecule's shapes, conformers and spins. It sought the path from random guesses with the bonds half made, and by drawing the free molecules together, and followed each saddle down on both sides. Isomers of one complex are taken to interconvert freely.", "structures": "The lowest few forms of each molecule and the lowest path's saddles were relaxed in ωB97X-D3(BJ), in def2-TZVP with def2-SVP on C and H. So were that path's intermediates, and the reactants' complex and the deepest one where the potential binds them by over 34 kJ/mol, in one whole spin. That functional also gave the harmonic vibrations (by finite differences), the dipoles, the Mayer bond orders and the Hirshfeld charges, whose free atoms are spherical, spin-restricted Hartree–Fock ones.", "energies": "Single points on those structures in def2-TZVPD, with no counterpoise correction. ωB97M-V is the main method, and each molecule has the spin that is lowest in it. Open shells are unrestricted, and so is a singlet saddle, pair's complex or molecule with a partly filled d shell, where ωB97X-D3(BJ) finds that lower. Those states were tested for stability only in that functional, from which the others start. The d⁰ molecules of Cr, Ru and Os were tested too, unless a doubt says otherwise, but are taken as open shells only where all four functionals prefer that by 8 kJ/mol or more, since exact exchange favours it. Other singlet molecules are restricted and untested. r²SCAN has no exact exchange, and usually puts barriers too low. Spin–orbit coupling is left out, but for the levels of free O, OH and halogen atoms, which are from separate first-order PBE0 runs in our DFT code.", "thermal_terms": "Ideal gases at 1 bar, of rigid rotors with unscaled harmonic vibrations, each in one conformer. The entropy of modes under about 100 cm⁻¹ is damped by Grimme's formula. All the methods share these terms.", "rates": "Transition-state theory from the free reactants over each saddle, with Eckart's tunnelling. That is in series with their meeting, as hard spheres 5 Å across, and with the products' parting, by detailed balance with such a meeting (or for a single product, with its falling apart at kT/h). They're forward rates, in the limit of high pressure, with any complex in a steady state. An error of 10 kJ/mol changes one eightfold at 300 °C. The shared entropies' error can be tenfold too, and isn't in the spread."}, "known_errors": ["Against measurements on small molecules, ωB97M-V missed three of our five marks. Its reaction enthalpies are off by 7 kJ/mol on average (8%) in 27 cases with no transition metal, which passed, and by 20 (24%) in 14 with one, which missed. Its 16 rates of abstraction are off threefold on average, which passed. Its 12 other rates are off twentyfold, and their changes between like cases by 106%, which missed. The worst are its only two of transition metals: Ti(NMe2)4 with NH3 is ten million times too slow, for no known reason, and Fe(CO)4 with H2, which changes spin, 20,000 times too fast. Its 20 activation energies are off by 7 kJ/mol (42%), which missed. In that order CCSD(T), which lacks that Ti case, is off by 6%, 16%, elevenfold, eightfold and 21%. Four more cases have no calculated rate. Nearly all the rates are of silanes and germanes, and none is of Mo, W, Ru, Rh or Ir, nor of an exchange between centres, a silylation, an addition to an oxo or a transfer of O.", "In 47 random cases with a rate, most of them small, a separate search from other random starts gave one over ten times higher in 1 (2%), by 300,000 times, and over ten times lower in 2.", "DFT refines only the potential's lowest saddle for a stage, unless that fails. "], "molecules": {"Ti(N(CH3)2)4": {"spin": "singlet", "reacting_bonds": ["C–H 1.11 Å, order 0.94"], "dipole_D": 0.0, "symmetry_number": 2}, "OH": {"spin": "doublet", "dipole_D": 1.75, "symmetry_number": 1}, "Ti(CH3NCH2)(N(CH3)2)3": {"spin": "doublet", "dipole_D": 4.14, "symmetry_number": 1}, "H2O": {"spin": "singlet", "reacting_bonds": ["O–H 0.96 Å, order 1.00"], "dipole_D": 2.05, "symmetry_number": 2}}, "reaction_enthalpy_at_298_K_kJ_mol": {"ωB97M-V": -127.4, "PW6B95-D3(BJ)": -129.3, "PBE0-D3(BJ)": -118.6, "r²SCAN-D4": -119.4, "range": "10.7 kJ/mol, 9% of their mean size", "signs": "agree"}, "of_which_zero_point_kJ_mol": -0.9, "reaction_entropy_at_298_K_J_mol_K": 22.0, "ωB97M-V_reaction_free_energy_at_1_bar_kJ_mol": {"100 °C": -135.5, "200 °C": -137.4, "300 °C": -139.3, "400 °C": -141.1}, "paths": [{"whole_spin": "doublet", "tries": 88, "path": "The lowest found. A lower one may exist.", "stages": [{"no_barrier": "On the potential the free reactants can fall together into the products' complex with no barrier. ωB97X-D3(BJ) single points at 18 places on that approach, from +9 to -132 kJ/mol over those molecules in their lowest spins, show none over 4 kJ/mol, though one between two of them wouldn't show, and that functional and basis tend to bind more than ωB97M-V does."}], "lowest_complexes_found": [{"what": "the reactants' complex", "enthalpy_over_the_free_reactants_at_298_K_kJ_mol": {"ωB97M-V": -200.9, "PW6B95-D3(BJ)": -205.5, "PBE0-D3(BJ)": -199.2, "r²SCAN-D4": -219.3, "range": "20.1 kJ/mol, 10% of their mean size", "signs": "agree"}, "entropy_at_298_K_J_mol_K": -141.8, "parting": ["C–H 1.10 Å, order 0.94"], "forming": ["O–H 2.33 Å, order 0.00"], "other_bonds_between_the_two": ["Ti–O 1.87 Å, order 1.10"], "charge_on_the_first_reactants_atoms_e": 0.23, "spin_on_them": 1.0}]}], "rates": {"no_saddle": "The methods enter only by the reaction's free energy, so their agreement says nothing of the rate's error.", "°C": [100, 200, 300, 400], "log10_rate_constant_cm3_per_molecule_and_s": {"hard spheres": [-9.3, -9.2, -9.2, -9.1]}, "ωB97M-V_log10_chance_per_collision": [0.0, 0.0, 0.0, 0.0], "ωB97M-V_limited_at_300_°C_by": "the reactants' meeting, so this is only a ceiling, and the need to line up can make the real rate far lower"}, "run_times": ["search over shapes, conformers and spins, with the learned potential OrbMol-v2, 2 runs (36 to 37 atoms): 112 to 239 s each on 16 vCPUs (AMD EPYC, Intel Xeon).", "ωB97X-D3(BJ) relaxations and vibrations, and single points in four functionals, in PySCF, 2 runs (36 to 37 atoms): 5,897 to 8,478 s each on 16 vCPUs (AMD EPYC, Intel Xeon).", "search over shapes, conformers and spins, with the learned potential OrbMol-v2, 2 runs (2 to 3 atoms): 9 to 13 s each on 4 vCPUs (Intel Xeon).", "ωB97X-D3(BJ) relaxations and vibrations, and single points in four functionals, in PySCF, 2 runs (2 to 3 atoms): 7 to 18 s each on 4 vCPUs (AMD EPYC).", "search for a reaction's path, with the learned potential OrbMol-v2 (39 atoms): 2,122 s on 16 vCPUs (AMD EPYC).", "ωB97X-D3(BJ) single points along a path, in PySCF (39 atoms): 3,315 s on 32 vCPUs (AMD EPYC).", "ωB97X-D3(BJ) relaxation of a complex, its vibrations, and single points in four functionals, in PySCF (39 atoms): 9,601 s on 32 vCPUs (AMD EPYC)."]}